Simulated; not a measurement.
{"series": "Pairs of F on a site of O with a defect on a site of Ga in β-Ga2O3, at the charge +1", "what_changes": "the partner", "about": "These values are gathered from the members' own records, and the series may have further members that aren't given here. A pair of members is compared in the methods that have both. The methods disagree on it if two put it in opposite orders, each by more than any stated margin, and it's otherwise too close to tell if one is within that margin. Signs are counted likewise. A percentage is null where the mean size is within the margin. Agreement between methods doesn't show that they're right.", "quantities": [{"quantity": "the relaxation volume with the Fermi level tied to the conduction band's edge, in Å³", "methods_and_checks": ["Plane-wave PAW DFT, from supercells' stresses, with each method on its own lattice. Against measurements, and as a share of their mean size, HSE06 missed the volumes of 12 dopants in Si, Ge, GaAs and diamond by 20% on average, the pressure shifts of 16 levels in Si, Ge, GaAs and InP by 19%, and the traceless dipoles of 6 defects in Si and diamond by 26%, with every clear sign right. Most of those levels' shifts are largely the band's own. No other host was checked, and so no oxide or nitride."], "members": [{"member": "Be on a site of Ga", "HSE06": 2.8, "DD-r²SCAN": 2.8, "r²SCAN": 1.6}, {"member": "Ca on a site of Ga", "HSE06": 21.4, "DD-r²SCAN": 20.8, "HSEsol": 17.7}, {"member": "Fe on a site of Ga", "HSE06": 10.6, "DD-r²SCAN": 10.3, "r²SCAN": 10.1}, {"member": "Li on a site of Ga", "HSE06": 10.6, "DD-r²SCAN": 10.1, "r²SCAN": 9.7}, {"member": "Mg on a site of Ga", "HSE06": 12.3, "DD-r²SCAN": 11.9, "HSEsol": 11.6}, {"member": "Zn on a site of Ga", "HSE06": 12.3, "DD-r²SCAN": 11.7, "HSEsol": 11.8}], "agreement": {"margin": 0.7, "all methods": {"on_each_member's_sign": {"agree": 6, "disagree": 0}, "on_each_pair's_order": {"agree": 13, "disagree": 0, "too_close_to_tell": 2}}, "DD-r²SCAN against HSE06": {"on_each_member's_sign": {"agree": 6, "disagree": 0}, "on_each_pair's_order": {"agree": 13, "disagree": 0, "too_close_to_tell": 2}, "mean_difference": -0.4, "mean_absolute_difference_as_percent_of_the_mean_size": 3.4, "mean_absolute_difference_in_changes_between_members_as_percent_of_their_mean_size": 4.0}, "r²SCAN against HSE06": {"on_each_member's_sign": {"agree": 3, "disagree": 0}, "on_each_pair's_order": {"agree": 2, "disagree": 0, "too_close_to_tell": 1}, "mean_difference": -0.867, "mean_absolute_difference_as_percent_of_the_mean_size": 10.8, "mean_absolute_difference_in_changes_between_members_as_percent_of_their_mean_size": 9.0}, "HSEsol against HSE06": {"on_each_member's_sign": {"agree": 3, "disagree": 0}, "on_each_pair's_order": {"agree": 2, "disagree": 0, "too_close_to_tell": 1}, "mean_difference": -1.63, "mean_absolute_difference_as_percent_of_the_mean_size": 10.7, "mean_absolute_difference_in_changes_between_members_as_percent_of_their_mean_size": 35.2}}}]}